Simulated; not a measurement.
{"material": "I222 Ag₂BaSnSe₄(010) on C2/m As₂Te₃(001)", "family": "junctions of semiconductors and insulators", "design": {"substrate": "As2Te3", "film": "Ag2BaSnSe4", "fit": 1}, "method": "One abrupt interface between two stoichiometric slabs in vacuum, at 0 K, with the film strained to the substrate. Indices are on the axes of each space group's standard setting. Each crystal was relaxed beforehand in r²SCAN+rVV10 in VASP. The learned potential PET-MAD ranked its faces and endings, and with D3 chose the arrangement, and but for magnetic metals and some other magnets set the film's thinning and inner displacements and each slab's far face, which DFT holds as they are. r²SCAN+rVV10 in our DFT code (PAW, 480 eV, dipole correction) relaxed up to 6 Å on each side of the interface, and the same atoms of each slab alone, for up to three pairs of endings. The values are those of the pair with the highest work of separation less the cost of its two cuts, which is the potential's less what the bare slabs gain in DFT. Band edges are those of the unstrained bulk crystals in HSE06, plus any spin–orbit shift from r²SCAN in VASP, lined up by the atoms' potentials in each slab's middle, and followed to the interface along any field there.", "check_against_measurements": {"summary": "The valence offsets were compared with published measurements on 103 pairs, whatever face was measured, and the conduction offsets on 40, many of them derived from measured gaps. They were 0.91 and 0.93 eV off (root mean square). Half of the valence offsets were within 0.38 eV, but 19 missed by over 1 eV, and the worst by 3.9 eV. Sorted afterwards, those with a face that is said to be made neutral by a partly filled plane, or with a warning of a field, did no better than predicting no change, and those with a gap of over 6 eV were about 1.2 eV off. The work and the dipole are unchecked. About a fifth of the library was added after this comparison: most of its magnets, ordered alloys and semimetals, every crystal of over 24 atoms, and those with Pr, Nd or a noble gas.", "properties": {"valence offset": {"bar": "missed, with a mean error in a change of 0.92 eV, against a bar of 0.35 and 1.76 for predicting no change", "least_change_taken_as_resolved": "0.95 eV"}, "conduction offset": {"bar": "missed, with a mean error in a change of 0.70 eV, against a bar of 0.35 and 1.42 for predicting no change", "least_change_taken_as_resolved": "0.95 eV"}}}, "known_limit": "Our DFT code often warns that a k-mesh, which is shifted off Γ, lacks the crystal's symmetry. For 107 bulk crystals with that warning, the HSE06 gaps were within 0.1 eV of VASP's. Its effect on the slabs is untested.", "warnings": ["Spin–orbit coupling may close or invert As₂Te₃'s gap, which these edges don't allow for, so they may be out by a few tenths of an eV.", "Nothing tests how far the two crystals would react in time, or whether this interface could be grown. Other faces, endings or oxygen contents can give very different values."], "substrate": {"formula": "As2Te3", "space_group": "C2/m", "lattice_lengths_A": [14.653, 4.022, 10.022], "face": "(001)", "cells_in_the_ending": 1, "outer_planes_before_relaxing": "As, Te at 1.0 Å, Te at 1.5 Å, As at 3.0 Å", "on_the_relaxed_bare_face": "each element's outermost atom lies at a depth of 0.0 Å for As and 0.8 Å for Te", "hse06_gap_eV": 0.67, "r2scan_rvv10_gap_without_spin_orbit_coupling_eV": 0.57, "spin_orbit_coupling_included": true, "bare_ionisation_energy_eV": 4.89, "bare_electron_affinity_eV": 4.23}, "film": {"formula": "Ag2BaSnSe4", "space_group": "I222", "lattice_lengths_A": [7.139, 7.479, 8.349], "face": "(010)", "cells_in_the_ending": 1, "outer_planes_before_relaxing": "Se₂, Ag₂BaSn at 1.5 Å, Se₂ at 3.0 Å", "on_the_relaxed_bare_face": "each element's outermost atom lies at a depth of 0.0 Å for Se, 1.4 Å for Sn, 1.6 Å for Ag and 1.6 Å for Ba", "note": "The lattice lengths are the unstrained crystal's, and the bare levels the strained film's.", "hse06_gap_eV": 0.87, "r2scan_rvv10_gap_without_spin_orbit_coupling_eV": 0.39, "spin_orbit_coupling_included": true, "bare_ionisation_energy_eV": 5.04, "bare_electron_affinity_eV": 4.17}, "fit": "2 cells of Ag₂BaSnSe₄(010) on 4 of As₂Te₃(001), with [001] along [010], in 117.9 Å² and 216 atoms; the film is strained by +2.6% and −3.7% in the plane and +0.0% along its normal", "values": {"valence_offset_eV": -0.15, "conduction_offset_eV": 0.06, "work_of_separation_J_per_m2": 0.23, "shortest_distance_across_A": 3.16, "interface_dipole_eV": -0.0, "alignment": "between types I and II, as the two conduction edges are nearly level"}, "standard_errors": {}, "definitions": {"valence_offset_eV": "The film's valence edge less the substrate's.", "conduction_offset_eV": "The film's conduction edge less the substrate's.", "work_of_separation_J_per_m2": "The energy to part the interface into two relaxed slabs, with the film still strained.", "shortest_distance_across_A": "The shortest distance between an atom of the substrate and one of the film.", "interface_dipole_eV": "How far joining raises the film's levels against the substrate's, from where a common vacuum level puts them."}, "search": ["the learned potential PET-MAD, with D3's dispersion, relaxed 32 placings, and has a work of separation of 0.25 J/m² for this one", "As₂Te₃ ends, before relaxing and in one cell of its face, in As, Te at 1.0 Å, Te at 1.5 Å, As at 3.0 Å", "Ag₂BaSnSe₄ ends, before relaxing and in one cell of its face, in Se₂, Ag₂BaSn at 1.5 Å, Se₂ at 3.0 Å", "Ag₂BaSnSe₄ is chiral, and the search may have laid it in either hand"], "other_endings": [], "bonding": "shortest distance across 3.16 Å (Se–As, the film's atom first); contacts within 1.17 times their covalent radii and 0.7 Å of both atoms' shortest: none", "structure": {"cell_A": [[-8.043, 0.0, 0.0], [0.0, -14.653, 0.0], [0.0, 0.0, 67.2]], "symbols": "As Te Te As Te Te As Te Te As As Te Te As Te Te As Te Te As As Te Te As Te Te As Te Te As As Te Te As Te Te As Te Te As As Te Te As Te Te As Te Te As As Te Te As Te Te As Te Te As As Te Te As Te Te As Te Te As As Te Te As Te Te As Te Te As As Te Te As Te Te As Te Te As As Te Te As Te Te As Te Te As As Te Te As Te Te As Te Te As As Te Te As Te Te As Te Te As Se Se Ag Ag Ba Sn Se Se Se Se Ag Ag Ba Sn Se Se Se Se Ag Ag Ba Sn Se Se Se Se Ag Ag Ba Sn Se Se Se Se Ag Ag Ba Sn Se Se Se Se Ag Ag Ba Sn Se Se Se Se Ag Ag Ba Sn Se Se Se Se Ag Ag Ba Sn Se Se Se Se Ag Ag Ba Sn Se Se Se Se Ag Ag Ba Sn Se Se Se Se Ag Ag Ba Sn Se Se Se Se Ag Ag Ba Sn Se Se", "substrate_atoms": 120, "positions_from_the_learned_potential_A": [[-4.01, -0.35, 7.35], [-6.03, -5.22, 8.2], [-6.02, -1.42, 8.79], [-4.03, -6.03, 10.17], [-4.02, -3.52, 11.26], [-6.03, -7.03, 11.92], [-6.03, -4.5, 13.02], [-6.03, -1.88, 14.48], [-4.02, -5.41, 14.95], [-4.02, -2.97, 15.97], [-6.03, -6.78, 17.23], [-6.03, -4.35, 18.25], [-6.03, -0.54, 18.73], [-4.02, -5.25, 20.18], [-4.02, -2.72, 21.27], [-6.03, -6.23, 21.92], [-6.03, -3.69, 23.01], [-6.03, -1.07, 24.47], [-4.02, -4.6, 24.94], [-4.02, -2.16, 25.96], [-6.03, -5.97, 27.22], [-6.03, -3.54, 28.24], [-4.02, -7.06, 28.72], [-4.02, -4.44, 30.17], [-3.92, -1.92, 31.24], [-6.04, -5.44, 31.9], [-5.98, -2.94, 33.01], [-5.87, -0.26, 34.48], [-3.92, -3.83, 34.91], [-3.92, -1.44, 35.95], [-8.03, -0.35, 7.35], [-2.01, -5.22, 8.2], [-2.0, -1.42, 8.79], [-0.0, -6.03, 10.17], [-8.04, -3.52, 11.26], [-2.01, -7.03, 11.92], [-2.01, -4.5, 13.02], [-2.01, -1.88, 14.48], [0.0, -5.41, 14.95], [-8.04, -2.97, 15.97], [-2.01, -6.78, 17.23], [-2.01, -4.35, 18.25], [-2.01, -0.54, 18.73], [-8.04, -5.25, 20.18], [0.0, -2.72, 21.27], [-2.01, -6.23, 21.92], [-2.01, -3.69, 23.01], [-2.01, -1.07, 24.47], [0.0, -4.6, 24.94], [-8.04, -2.16, 25.96], [-2.01, -5.97, 27.22], [-2.01, -3.54, 28.24], [-8.04, -7.06, 28.72], [-8.04, -4.44, 30.17], [-7.97, -1.92, 31.25], [-2.0, -5.44, 31.91], [-1.97, -2.92, 33.02], [-1.93, -0.28, 34.55], [-7.88, -3.79, 34.93], [-7.89, -1.35, 35.88], [-2.0, -7.68, 7.35], [-4.02, -12.55, 8.2], [-4.01, -8.75, 8.79], [-2.01, -13.35, 10.17], [-2.01, -10.85, 11.26], [-4.02, -14.36, 11.92], [-4.02, -11.83, 13.02], [-4.02, -9.21, 14.48], [-2.01, -12.73, 14.95], [-2.01, -10.3, 15.97], [-4.02, -14.11, 17.23], [-4.02, -11.68, 18.25], [-4.02, -7.87, 18.73], [-2.01, -12.58, 20.18], [-2.01, -10.05, 21.27], [-4.02, -13.55, 21.92], [-4.02, -11.02, 23.01], [-4.02, -8.4, 24.47], [-2.01, -11.92, 24.94], [-2.01, -9.49, 25.96], [-4.02, -13.3, 27.22], [-4.02, -10.87, 28.24], [-2.01, -14.39, 28.72], [-2.01, -11.77, 30.17], [-2.09, -9.25, 31.29], [-4.03, -12.79, 31.88], [-4.08, -10.26, 33.01], [-4.17, -7.6, 34.36], [-2.16, -11.1, 34.89], [-2.2, -8.68, 35.89], [-6.02, -7.68, 7.35], [-8.04, -12.55, 8.2], [-8.03, -8.75, 8.79], [-6.04, -13.35, 10.17], [-6.03, -10.85, 11.26], [-0.0, -14.36, 11.92], [-0.0, -11.83, 13.02], [-0.0, -9.21, 14.48], [-6.03, -12.73, 14.95], [-6.03, -10.3, 15.97], [-0.0, -14.11, 17.23], [0.0, -11.68, 18.25], [-8.04, -7.87, 18.73], [-6.03, -12.58, 20.18], [-6.03, -10.05, 21.27], [0.0, -13.55, 21.92], [-0.0, -11.02, 23.01], [-0.0, -8.4, 24.47], [-6.03, -11.92, 24.94], [-6.03, -9.49, 25.96], [-0.0, -13.3, 27.22], [0.0, -10.87, 28.24], [-6.03, -14.39, 28.72], [-6.03, -11.77, 30.17], [-6.13, -9.24, 31.23], [-0.01, -12.76, 31.93], [-0.06, -10.26, 33.05], [-0.14, -7.57, 34.55], [-6.14, -11.1, 35.03], [-6.11, -8.65, 35.9], [-5.15, -9.66, 59.84], [-0.2, -14.05, 59.85], [-0.08, -12.03, 58.29], [-5.26, -11.68, 58.28], [-2.67, -8.2, 58.22], [-6.69, -8.19, 58.49], [-5.29, -13.93, 57.0], [-0.04, -9.79, 57.0], [-1.24, -13.38, 56.02], [-4.09, -10.34, 56.02], [-4.14, -8.2, 54.58], [-1.19, -8.18, 54.58], [-6.69, -11.86, 54.57], [-2.66, -11.86, 54.56], [-1.24, -10.33, 53.11], [-4.08, -13.38, 53.11], [-5.26, -9.69, 52.3], [-0.06, -14.02, 52.3], [-0.12, -11.87, 50.84], [-5.21, -11.84, 50.84], [-2.66, -8.19, 50.83], [-6.68, -8.19, 50.82], [-5.27, -13.99, 49.37], [-0.06, -9.72, 49.36], [-1.24, -13.35, 48.56], [-4.09, -10.36, 48.56], [-4.14, -8.2, 47.1], [-1.19, -8.18, 47.1], [-6.69, -11.86, 47.09], [-2.66, -11.86, 47.08], [-1.24, -10.33, 45.63], [-4.08, -13.38, 45.62], [-5.26, -9.69, 44.82], [-0.06, -14.02, 44.82], [-0.13, -11.87, 43.38], [-5.19, -11.85, 43.38], [-2.67, -8.19, 43.36], [-6.68, -8.19, 43.35], [-5.23, -13.99, 41.91], [-0.04, -9.74, 41.91], [-1.2, -13.44, 40.91], [-3.98, -10.25, 40.91], [-4.1, -0.67, 39.47], [-1.24, -1.01, 39.65], [-6.55, -11.88, 39.74], [-2.56, -11.83, 39.44], [-0.89, -10.32, 38.22], [-4.1, -13.22, 37.99], [-5.15, -2.33, 59.84], [-0.2, -6.73, 59.85], [-0.08, -4.7, 58.29], [-5.26, -4.36, 58.28], [-2.67, -0.87, 58.22], [-6.69, -0.86, 58.49], [-5.29, -6.6, 57.0], [-0.04, -2.46, 57.0], [-1.24, -6.05, 56.02], [-4.09, -3.01, 56.02], [-4.14, -0.88, 54.58], [-1.19, -0.85, 54.58], [-6.69, -4.53, 54.57], [-2.66, -4.53, 54.56], [-1.24, -3.0, 53.11], [-4.08, -6.06, 53.11], [-5.26, -2.36, 52.3], [-0.06, -6.7, 52.3], [-0.12, -4.54, 50.84], [-5.21, -4.52, 50.84], [-2.66, -0.87, 50.83], [-6.68, -0.87, 50.82], [-5.27, -6.66, 49.37], [-0.06, -2.39, 49.36], [-1.24, -6.03, 48.56], [-4.09, -3.03, 48.56], [-4.14, -0.88, 47.1], [-1.19, -0.85, 47.1], [-6.69, -4.53, 47.09], [-2.66, -4.53, 47.08], [-1.24, -3.0, 45.63], [-4.08, -6.06, 45.62], [-5.26, -2.36, 44.82], [-0.06, -6.7, 44.82], [-0.16, -4.54, 43.38], [-5.22, -4.5, 43.36], [-2.67, -0.87, 43.34], [-6.68, -0.86, 43.35], [-5.28, -6.64, 41.89], [-0.08, -2.4, 41.91], [-1.37, -6.05, 40.97], [-4.22, -2.86, 40.85], [-4.14, -8.07, 39.57], [-1.21, -8.26, 39.7], [-6.79, -4.55, 39.69], [-2.83, -4.53, 39.47], [-1.25, -3.05, 38.13], [-4.32, -6.03, 38.06]], "relaxed_positions_A": [[-4.01, -0.35, 7.35], [-6.03, -5.22, 8.2], [-6.02, -1.42, 8.79], [-4.03, -6.03, 10.17], [-4.02, -3.52, 11.26], [-6.03, -7.03, 11.92], [-6.03, -4.5, 13.02], [-6.03, -1.88, 14.48], [-4.02, -5.41, 14.95], [-4.02, -2.97, 15.97], [-6.03, -6.78, 17.23], [-6.03, -4.35, 18.25], [-6.03, -0.54, 18.73], [-4.02, -5.25, 20.18], [-4.02, -2.72, 21.27], [-6.03, -6.23, 21.92], [-6.03, -3.69, 23.01], [-6.03, -1.07, 24.47], [-4.02, -4.6, 24.94], [-4.02, -2.16, 25.96], [-6.03, -5.97, 27.22], [-6.03, -3.54, 28.24], [-4.02, -7.06, 28.72], [-4.02, -4.44, 30.17], [-3.94, -1.94, 31.31], [-6.03, -5.46, 31.89], [-5.98, -3.0, 33.05], [-5.91, -0.3, 34.4], [-3.95, -3.85, 34.95], [-3.94, -1.44, 35.9], [-8.03, -0.35, 7.35], [-2.01, -5.22, 8.2], [-2.0, -1.42, 8.79], [-0.0, -6.03, 10.17], [-8.04, -3.52, 11.26], [-2.01, -7.03, 11.92], [-2.01, -4.5, 13.02], [-2.01, -1.88, 14.48], [0.0, -5.41, 14.95], [-8.04, -2.97, 15.97], [-2.01, -6.78, 17.23], [-2.01, -4.35, 18.25], [-2.01, -0.54, 18.73], [-8.04, -5.25, 20.18], [0.0, -2.72, 21.27], [-2.01, -6.23, 21.92], [-2.01, -3.69, 23.01], [-2.01, -1.07, 24.47], [0.0, -4.6, 24.94], [-8.04, -2.16, 25.96], [-2.01, -5.97, 27.22], [-2.01, -3.54, 28.24], [-8.04, -7.06, 28.72], [-8.04, -4.44, 30.17], [-7.98, -1.94, 31.32], [-2.01, -5.45, 31.89], [-1.99, -2.98, 33.02], [-1.93, -0.32, 34.47], [-7.9, -3.84, 34.95], [-7.91, -1.38, 35.84], [-2.0, -7.68, 7.35], [-4.02, -12.55, 8.2], [-4.01, -8.75, 8.79], [-2.01, -13.35, 10.17], [-2.01, -10.85, 11.26], [-4.02, -14.36, 11.92], [-4.02, -11.83, 13.02], [-4.02, -9.21, 14.48], [-2.01, -12.73, 14.95], [-2.01, -10.3, 15.97], [-4.02, -14.11, 17.23], [-4.02, -11.68, 18.25], [-4.02, -7.87, 18.73], [-2.01, -12.58, 20.18], [-2.01, -10.05, 21.27], [-4.02, -13.55, 21.92], [-4.02, -11.02, 23.01], [-4.02, -8.4, 24.47], [-2.01, -11.92, 24.94], [-2.01, -9.49, 25.96], [-4.02, -13.3, 27.22], [-4.02, -10.87, 28.24], [-2.01, -14.39, 28.72], [-2.01, -11.77, 30.17], [-2.07, -9.28, 31.35], [-4.02, -12.79, 31.89], [-4.05, -10.32, 33.03], [-4.13, -7.62, 34.28], [-2.13, -11.12, 34.91], [-2.16, -8.66, 35.81], [-6.02, -7.68, 7.35], [-8.04, -12.55, 8.2], [-8.03, -8.75, 8.79], [-6.04, -13.35, 10.17], [-6.03, -10.85, 11.26], [-0.0, -14.36, 11.92], [0.0, -11.83, 13.02], [0.0, -9.21, 14.48], [-6.03, -12.73, 14.95], [-6.03, -10.3, 15.97], [0.0, -14.11, 17.23], [0.0, -11.68, 18.25], [-8.04, -7.87, 18.73], [-6.03, -12.58, 20.18], [-6.03, -10.05, 21.27], [0.0, -13.55, 21.92], [0.0, -11.02, 23.01], [0.0, -8.4, 24.47], [-6.03, -11.92, 24.94], [-6.03, -9.49, 25.96], [0.0, -13.3, 27.22], [0.0, -10.87, 28.24], [-6.03, -14.39, 28.72], [-6.03, -11.77, 30.17], [-6.11, -9.27, 31.28], [-0.0, -12.77, 31.91], [-0.05, -10.3, 33.05], [-0.1, -7.6, 34.39], [-6.11, -11.11, 35.06], [-6.1, -8.64, 35.85], [-5.14, -9.67, 59.83], [-0.19, -14.07, 59.83], [-0.07, -12.04, 58.27], [-5.24, -11.7, 58.27], [-2.66, -8.21, 58.2], [-6.68, -8.2, 58.47], [-5.28, -13.94, 56.99], [-0.03, -9.8, 56.99], [-1.23, -13.39, 56.01], [-4.08, -10.35, 56.0], [-4.13, -8.22, 54.57], [-1.18, -8.19, 54.56], [-6.68, -11.87, 54.55], [-2.65, -11.87, 54.55], [-1.23, -10.34, 53.09], [-4.07, -13.4, 53.09], [-5.25, -9.7, 52.29], [-0.05, -14.04, 52.29], [-0.11, -11.88, 50.83], [-5.2, -11.86, 50.82], [-2.65, -8.21, 50.81], [-6.67, -8.21, 50.81], [-5.26, -14.01, 49.35], [-0.05, -9.73, 49.35], [-1.23, -13.37, 48.55], [-4.08, -10.37, 48.55], [-4.13, -8.22, 47.09], [-1.18, -8.19, 47.08], [-6.68, -11.87, 47.07], [-2.65, -11.87, 47.07], [-1.23, -10.34, 45.61], [-4.07, -13.4, 45.61], [-5.25, -9.7, 44.81], [-0.05, -14.04, 44.81], [-0.12, -11.9, 43.35], [-5.19, -11.85, 43.35], [-2.66, -8.2, 43.33], [-6.67, -8.2, 43.34], [-5.24, -14.0, 41.9], [-0.01, -9.75, 41.91], [-1.18, -13.44, 40.93], [-3.99, -10.27, 40.92], [-4.08, -0.69, 39.48], [-1.25, -1.02, 39.7], [-6.54, -11.91, 39.66], [-2.55, -11.83, 39.45], [-0.9, -10.32, 38.24], [-4.04, -13.26, 37.99], [-5.14, -2.35, 59.83], [-0.19, -6.74, 59.83], [-0.07, -4.72, 58.27], [-5.24, -4.37, 58.27], [-2.66, -0.89, 58.2], [-6.68, -0.88, 58.47], [-5.28, -6.62, 56.99], [-0.03, -2.48, 56.99], [-1.23, -6.06, 56.01], [-4.08, -3.03, 56.0], [-4.13, -0.89, 54.57], [-1.18, -0.87, 54.56], [-6.68, -4.54, 54.55], [-2.65, -4.55, 54.55], [-1.23, -3.02, 53.09], [-4.07, -6.07, 53.09], [-5.25, -2.38, 52.29], [-0.05, -6.71, 52.29], [-0.11, -4.55, 50.83], [-5.2, -4.53, 50.82], [-2.65, -0.88, 50.81], [-6.67, -0.88, 50.81], [-5.26, -6.68, 49.35], [-0.05, -2.41, 49.35], [-1.23, -6.04, 48.55], [-4.08, -3.05, 48.55], [-4.13, -0.89, 47.09], [-1.18, -0.87, 47.08], [-6.68, -4.54, 47.07], [-2.65, -4.55, 47.07], [-1.23, -3.02, 45.61], [-4.07, -6.07, 45.61], [-5.25, -2.38, 44.81], [-0.05, -6.71, 44.81], [-0.15, -4.58, 43.34], [-5.23, -4.5, 43.31], [-2.66, -0.89, 43.32], [-6.67, -0.88, 43.34], [-5.29, -6.65, 41.88], [-0.06, -2.42, 41.9], [-1.36, -6.04, 40.96], [-4.24, -2.88, 40.84], [-4.13, -8.08, 39.6], [-1.23, -8.28, 39.75], [-6.8, -4.55, 39.59], [-2.84, -4.54, 39.46], [-1.32, -3.01, 38.13], [-4.28, -6.07, 38.05]], "largest_force_eV_per_A": 0.026}, "run_times": ["structure search with the learned potential PET-MAD and D3 (216 atoms): 351 s on 16 vCPUs (AMD EPYC).", "r²SCAN+rVV10 potentials and edges of a bulk crystal in our DFT code, 2 runs (8 to 10 atoms): 6 to 8 s each on 16 vCPUs (AMD EPYC).", "HSE06 band edges of a bulk crystal in our DFT code, 2 runs (8 to 10 atoms): 16 to 19 s each on 16 vCPUs (AMD EPYC).", "r²SCAN+rVV10 relaxation of a slab in our DFT code, 3 runs (96 to 216 atoms): 105 to 1,537 s each on 16 vCPUs (AMD EPYC, Intel Xeon).", "r²SCAN+rVV10 single point of a slab in our DFT code (216 atoms): 457 s on 60 vCPUs (Intel Xeon).", "r²SCAN+rVV10 single point of a slab in our DFT code, 2 runs (96 to 120 atoms): 138 to 153 s each on 16 vCPUs (AMD EPYC, Intel Xeon)."]}